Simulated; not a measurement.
{"formula": "NaRuO2F2", "space_group": "P2_1/c", "property": "effective masses", "method": {"name": "r²SCAN without spin–orbit coupling or phonons, as the bare bands' conductivity masses, averaged over each edge's carriers at 300 K", "program": "The DFT code and BoltzTraP2 26.3.1", "known_error": "We have no test on magnets, whose masses depend strongly on the functional."}, "notes": ["A carrier's mass is the harmonic mean over directions.", "The distance to the next band is the least at one k-point, among the states within 0.1 eV of the edge.", "The moments are held in their order, which a real crystal may have lost at 300 K. Another order, even of nearly the same energy, can halve or double a heavy mass.", "Values are capped at 50 mₑ. A heavier mass is only rough, and the interpolation's noise can make it far too light.", "Coordinates of k are in the reciprocal axes of the conventional cell.", "The remaining notes are on the crystal's structure and ground state.", "r²SCAN can choose the wrong magnetic order, or give one to a crystal that really has none."], "caution": "Some of these results are doubtful; see the notes after them.", "structure": {"cell": {"a": 7.925, "b": 5.258, "c": 7.184, "beta": 100.61}, "sites": [["Na", "4e", 0.1356, 0.208, 0.3891], ["Ru", "4e", 0.3505, 0.7356, 0.2101], ["O", "4e", 0.3339, 0.6424, 0.9512], ["O", "4e", 0.4589, 0.0636, 0.8047], ["F", "4e", 0.1291, 0.5449, 0.1904], ["F", "4e", 0.1969, 0.0235, 0.1218]], "relaxed_in": "r²SCAN", "starting_structure": "a guess, made by putting other elements into another crystal's structure, and relaxing or resizing it with learned potentials"}, "values": {"electron_mass_mₑ": 1.1, "electron_masses_by_direction_mₑ": {"along c": 0.37, "along b": 11, "normal to the bc plane": "over 50"}, "electron_density_of_states_mass_mₑ": 4.0, "effective_density_of_conduction_states_at_300_K_per_cm3": 2e+20, "conduction_bottom_at": "Γ", "distance_to_the_next_conduction_band_of_its_spin_eV": 0.12, "hole_mass_mₑ": 2.2, "hole_masses_by_direction_mₑ": {"along c": 0.82, "along b": 6.6, "normal to the bc plane": "over 50"}, "hole_density_of_states_mass_mₑ": 8.6, "effective_density_of_valence_states_at_300_K_per_cm3": 6.4e+20, "valence_top_at": "near k = (0.29, 0.28, −0.24)", "distance_to_the_next_valence_band_of_its_spin_eV": 0.21}, "ground_state": {"method": "r²SCAN", "program": "dft", "energy_above_hull_meV_per_atom": 0, "magnetic_order": "antiferromagnetic"}, "notes_on_the_results": {"notes": ["Electrons, whose edge lies at Γ: 0.37 mₑ along c, 11.2 along b and 60 normal to the bc plane, with a harmonic mean of 1.08. Their density-of-states mass, with all bands and valleys, is 4.03 mₑ. At the edge's own wavevector, the next band of its spin lies 0.34 eV higher. Among the states within 0.1 eV of the edge, that vertical distance falls to about 0.12 eV.", "The valence band comes within 0.02 eV of its top at a point near k = (0.29, 0.29, −0.24) too.", "Holes, whose edge lies at a point near k = (0.29, 0.28, −0.24): 0.82 mₑ along c, 6.61 along b and 230 normal to the bc plane, with a harmonic mean of 2.18. Their band comes within 0.02 eV of that edge at a point near k = (0.29, 0.29, −0.24). Their density-of-states mass, with all bands and valleys, is 8.64 mₑ. At the edge's own wavevector, the next band of its spin lies 0.45 eV lower. Among the states within 0.1 eV of the edge, that vertical distance falls to about 0.21 eV.", "The gap of these bands, 0.68 eV, is well under HSE06's, 1.79, so their edges may be other states than the real ones, or have other shapes.", "The interpolation failed our checks on a uniform k-mesh of 168 points, so these masses are from one of 480, with any finer points near the band edges.", "The remaining notes are on the crystal's structure and ground state.", "Without a U, the gap in r²SCAN of a compound with moments on an open d shell can be several times too narrow.", "The ground state leaves out spin–orbit coupling, which is strong on Ru, and can change or remove the moments, and with them the order and any gap."]}, "run_times": {"this_property": ["r²SCAN single point with band energies, 14 runs (24 atoms, 144 k-points, spin-polarised): from 14 s (bands at 1 k-point) to 2.4 min (bands at 320 k-points) on 16 vCPUs, summing to 19 min.", "BoltzTraP2, band interpolation and Boltzmann transport (24 atoms, 16 bands, 621 irreducible k-points): 8 s on 4 vCPUs (AMD EPYC).", "BoltzTraP2, band interpolation and Boltzmann transport (24 atoms, 16 bands, 1,785 irreducible k-points): 26 s on 32 vCPUs (AMD EPYC).", "Together these used 5.2 vCPU-hours."]}}